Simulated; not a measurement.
{"series": "Single impacts of Ar on bare Mo(110), along the normal, aimed at a point 0.1 Å from the middle of the widest gap between the top atoms", "what_changes": "the impact's energy", "about": "These values are gathered from the members' own records, and the series may have further members that aren't given here. A pair of members is compared in the methods that have both. The methods disagree on it if two put it in opposite orders, each by more than any stated margin, and it's otherwise too close to tell if one is within that margin. Signs are counted likewise. A percentage is null where the mean size is within the margin. Agreement between methods doesn't show that they're right.", "quantities": [{"quantity": "the share of its energy that the projectile takes away, in %", "methods_and_checks": ["Each value is from one trajectory of a neutral atom into a slab at rest, by Born–Oppenheimer dynamics in VASP in the functional that is named. In r²SCAN this method passed our check against measured scattering and trapping of noble gases on Pt and W, which doesn't test damage or sputtering. The periodic cells are small, which can change what leaves and the damage. Such cells were tested against much larger ones with Ar, on a learned potential. Where either cell lost an atom off its top, both lost as many in about 70%. The counts of broken bonds differed by 28% of their mean. Bonds are judged by distance."], "members": [{"member": "15 eV", "note": "In r²SCAN: The Ar is reflected, and keeps 3.12 eV (20.8% of its energy). Nothing else leaves within 211 fs. No bond is left broken or new.", "r²SCAN": 20.8}, {"member": "25 eV", "note": "In r²SCAN: The Ar is reflected, and keeps 2.44 eV (9.8% of its energy). Nothing else leaves within 502 fs. No bond is left broken or new.", "r²SCAN": 9.8}, {"member": "35 eV", "note": "In r²SCAN: The Ar is reflected, and keeps 4.32 eV (12.3% of its energy). Nothing else leaves within 432 fs. No bond is left broken or new.", "r²SCAN": 12.3}, {"member": "50 eV", "note": "In r²SCAN: The Ar is reflected, and keeps 3.00 eV (6.0% of its energy). Nothing else leaves within 550 fs. Once relaxed, atoms of the slab that have moved by over 1 Å: 1 Mo (it began level with the host's top). The furthest move is 5.10 Å. Bonds between its remaining atoms that are broken: 9 Mo–Mo. New ones: 3 Mo–Mo (2.39 to 2.75 Å). Its own record lists a doubt.", "r²SCAN": 6.0}, {"member": "75 eV", "note": "In r²SCAN: The Ar is reflected, and keeps 2.27 eV (3.0% of its energy). Nothing else leaves within 703 fs. Once relaxed, atoms of the slab that have moved by over 1 Å: 1 Mo (it began level with the host's top). The furthest move is 13.51 Å. Bonds between its remaining atoms that are broken: 9 Mo–Mo. New ones: 3 Mo–Mo (2.38 to 2.83 Å). Its own record lists a doubt.", "r²SCAN": 3.0}]}, {"quantity": "the projectile's greatest depth beneath the host's highest atom, in Å", "methods_and_checks": ["Each value is from one trajectory of a neutral atom into a slab at rest, by Born–Oppenheimer dynamics in VASP in the functional that is named. In r²SCAN this method passed our check against measured scattering and trapping of noble gases on Pt and W, which doesn't test damage or sputtering."], "members": [{"member": "15 eV", "r²SCAN": -0.66}, {"member": "25 eV", "r²SCAN": 0.1}, {"member": "35 eV", "r²SCAN": 0.66}, {"member": "50 eV", "note": "Its own record lists a doubt.", "r²SCAN": 0.93}, {"member": "75 eV", "note": "Its own record lists a doubt.", "r²SCAN": 1.13}]}, {"quantity": "the greatest kinetic energy of any of the slab's atoms, in eV", "methods_and_checks": ["Each value is from one trajectory of a neutral atom into a slab at rest, by Born–Oppenheimer dynamics in VASP in the functional that is named. In r²SCAN this method passed our check against measured scattering and trapping of noble gases on Pt and W, which doesn't test damage or sputtering."], "members": [{"member": "15 eV", "r²SCAN": 2.72}, {"member": "25 eV", "r²SCAN": 5.41}, {"member": "35 eV", "r²SCAN": 7.18}, {"member": "50 eV", "note": "Its own record lists a doubt.", "r²SCAN": 19.11}, {"member": "75 eV", "note": "Its own record lists a doubt.", "r²SCAN": 35.92}]}, {"quantity": "the potential energy at the step with the greatest force on the projectile, in eV", "methods_and_checks": ["Single points in VASP on structures from one r²SCAN trajectory for each member, counted from the slab at rest and the projectile far away. All the methods share those structures, and what an impact leaves is partly chance, so their agreement doesn't make a jump between members a trend. No such energy has been checked against a measurement."], "members": [{"member": "15 eV", "r²SCAN": 10.32, "r²SCAN+rVV10": 10.08, "PBEsol": 9.27, "RPBE": 11.12}, {"member": "25 eV", "r²SCAN": 13.84, "r²SCAN+rVV10": 13.62, "PBEsol": 12.65, "RPBE": 14.65}, {"member": "35 eV", "r²SCAN": 17.68, "r²SCAN+rVV10": 17.41, "PBEsol": 16.14, "RPBE": 18.75}, {"member": "50 eV", "note": "Its own record lists a doubt.", "r²SCAN": 28.39, "r²SCAN+rVV10": 28.13, "PBEsol": 26.75, "RPBE": 29.39}, {"member": "75 eV", "note": "Its own record lists a doubt.", "r²SCAN": 44.98, "r²SCAN+rVV10": 44.73, "PBEsol": 43.27, "RPBE": 45.95}], "agreement": {"margin": 0.2, "all methods": {"on_each_member's_sign": {"agree": 5, "disagree": 0}, "on_each_pair's_order": {"agree": 10, "disagree": 0}}, "r²SCAN+rVV10 against r²SCAN": {"on_each_member's_sign": {"agree": 5, "disagree": 0}, "on_each_pair's_order": {"agree": 10, "disagree": 0}, "mean_difference": -0.248, "mean_absolute_difference_as_percent_of_the_mean_size": 1.1, "mean_absolute_difference_in_changes_between_members_as_percent_of_their_mean_size": 0.1}, "PBEsol against r²SCAN": {"on_each_member's_sign": {"agree": 5, "disagree": 0}, "on_each_pair's_order": {"agree": 10, "disagree": 0}, "mean_difference": -1.43, "mean_absolute_difference_as_percent_of_the_mean_size": 6.2, "mean_absolute_difference_in_changes_between_members_as_percent_of_their_mean_size": 2.1}, "RPBE against r²SCAN": {"on_each_member's_sign": {"agree": 5, "disagree": 0}, "on_each_pair's_order": {"agree": 10, "disagree": 0}, "mean_difference": 0.93, "mean_absolute_difference_as_percent_of_the_mean_size": 4.0, "mean_absolute_difference_in_changes_between_members_as_percent_of_their_mean_size": 0.9}}}, {"quantity": "the lasting energy of the relaxed slab and of all that left it, in eV", "methods_and_checks": ["Single points in VASP on structures from one r²SCAN trajectory for each member, counted from the slab at rest and the projectile far away. All the methods share those structures, and what an impact leaves is partly chance, so their agreement doesn't make a jump between members a trend. No such energy has been checked against a measurement. The periodic cells are small, which can change what leaves and the damage. Such cells were tested against much larger ones with Ar, on a learned potential. Where either cell lost an atom off its top, both lost as many in about 70%. The counts of broken bonds differed by 28% of their mean. Bonds are judged by distance."], "members": [{"member": "15 eV", "note": "No bond is left broken or new."}, {"member": "25 eV", "note": "No bond is left broken or new."}, {"member": "35 eV", "note": "No bond is left broken or new."}, {"member": "50 eV", "note": "One k-point couples the damage to its periodic images, so each method's value includes +0.48 eV, by which a shifted 2×2 mesh changes r²SCAN's on the same structures. Its own record lists a doubt.", "r²SCAN": 2.97, "r²SCAN+rVV10": 3.06, "PBEsol": 3.05, "RPBE": 2.77}, {"member": "75 eV", "note": "One k-point couples the damage to its periodic images, so each method's value includes +0.52 eV, by which a shifted 2×2 mesh changes r²SCAN's on the same structures. Its own record lists a doubt.", "r²SCAN": 2.97, "r²SCAN+rVV10": 3.06, "PBEsol": 3.04, "RPBE": 2.79}], "agreement": {"margin": 0.3, "all methods": {"on_each_member's_sign": {"agree": 2, "disagree": 0}, "on_each_pair's_order": {"agree": 0, "disagree": 0, "too_close_to_tell": 1}}, "r²SCAN+rVV10 against r²SCAN": {"on_each_member's_sign": {"agree": 2, "disagree": 0}, "on_each_pair's_order": {"agree": 0, "disagree": 0, "too_close_to_tell": 1}, "mean_difference": 0.09, "mean_absolute_difference_as_percent_of_the_mean_size": 3.0, "mean_absolute_difference_in_changes_between_members_as_percent_of_their_mean_size": null}, "PBEsol against r²SCAN": {"on_each_member's_sign": {"agree": 2, "disagree": 0}, "on_each_pair's_order": {"agree": 0, "disagree": 0, "too_close_to_tell": 1}, "mean_difference": 0.075, "mean_absolute_difference_as_percent_of_the_mean_size": 2.5, "mean_absolute_difference_in_changes_between_members_as_percent_of_their_mean_size": null}, "RPBE against r²SCAN": {"on_each_member's_sign": {"agree": 2, "disagree": 0}, "on_each_pair's_order": {"agree": 0, "disagree": 0, "too_close_to_tell": 1}, "mean_difference": -0.19, "mean_absolute_difference_as_percent_of_the_mean_size": 6.4, "mean_absolute_difference_in_changes_between_members_as_percent_of_their_mean_size": null}}}]}